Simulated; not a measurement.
{"material": "I-42d CdSnAs₂(100) on I-42d AgAlSe₂(101)", "family": "junctions of semiconductors and insulators", "design": {"substrate": "AgAlSe2", "film": "CdSnAs2", "fit": 1}, "method": "One abrupt interface between two stoichiometric slabs in vacuum, at 0 K, with the film strained to the substrate. Indices are on the axes of each space group's standard setting. Each crystal was relaxed beforehand in r²SCAN+rVV10 in VASP. The learned potential PET-MAD ranked its faces and endings, and with D3 chose the arrangement, and but for magnetic metals and some other magnets set the film's thinning and inner displacements and each slab's far face, which DFT holds as they are. r²SCAN+rVV10 in our DFT code (PAW, 480 eV, dipole correction) relaxed up to 6 Å on each side of the interface, and the same atoms of each slab alone, for up to three pairs of endings. The values are those of the pair with the highest work of separation less the cost of its two cuts, which is the potential's less what the bare slabs gain in DFT. Band edges are those of the unstrained bulk crystals in HSE06, plus any spin–orbit shift from r²SCAN in VASP, lined up by the atoms' potentials in each slab's middle, and followed to the interface along any field there.", "check_against_measurements": {"summary": "The valence offsets were compared with published measurements on 103 pairs, whatever face was measured, and the conduction offsets on 40, many of them derived from measured gaps. They were 0.91 and 0.93 eV off (root mean square). Half of the valence offsets were within 0.38 eV, but 19 missed by over 1 eV, and the worst by 3.9 eV. Sorted afterwards, those with a face that is said to be made neutral by a partly filled plane, or with a warning of a field, did no better than predicting no change, and those with a gap of over 6 eV were about 1.2 eV off. The work and the dipole are unchecked. About a fifth of the library was added after this comparison: most of its magnets, ordered alloys and semimetals, every crystal of over 24 atoms, and those with Pr, Nd or a noble gas.", "properties": {"valence offset": {"bar": "missed, with a mean error in a change of 0.92 eV, against a bar of 0.35 and 1.76 for predicting no change", "least_change_taken_as_resolved": "0.95 eV"}, "conduction offset": {"bar": "missed, with a mean error in a change of 0.70 eV, against a bar of 0.35 and 1.42 for predicting no change", "least_change_taken_as_resolved": "0.95 eV"}}}, "warnings": ["Nothing tests how far the two crystals would react in time, or whether this interface could be grown. Other faces, endings or oxygen contents can give very different values."], "caution": "Some of these results are doubtful; see the notes after them.", "substrate": {"formula": "AgAlSe2", "space_group": "I-42d", "lattice_lengths_A": [5.976, 5.976, 10.875], "face": "(101)", "cells_in_the_ending": 1, "outer_planes_before_relaxing": "Se, Al at 0.5 Å, Se at 1.1 Å, Al at 1.8 Å", "on_the_relaxed_bare_face": "each element's outermost atom lies at a depth of 0.0 Å for Se, 1.1 Å for Al and 2.9 Å for Ag", "hse06_gap_eV": 2.31, "r2scan_rvv10_gap_without_spin_orbit_coupling_eV": 1.78, "spin_orbit_coupling_included": true, "bare_ionisation_energy_eV": 6.39, "bare_electron_affinity_eV": 4.08}, "film": {"formula": "CdSnAs2", "space_group": "I-42d", "lattice_lengths_A": [6.121, 6.121, 11.989], "face": "(100)", "cells_in_the_ending": 1, "outer_planes_before_relaxing": "As₂, Cd₂Sn₂ at 1.5 Å (the cut goes through a plane of As₄, and leaves it partly filled, with As₂)", "on_the_relaxed_bare_face": "each element's outermost atom lies at a depth of 0.0 Å for As, 1.6 Å for Sn and 1.7 Å for Cd", "note": "The lattice lengths are the unstrained crystal's, and the bare levels the strained film's.", "hse06_gap_eV": 0.19, "r2scan_rvv10_gap_without_spin_orbit_coupling_eV": 0.05, "spin_orbit_coupling_included": true, "bare_ionisation_energy_eV": 4.97, "bare_electron_affinity_eV": 4.78}, "fit": "1 cell of CdSnAs₂(100) on 2 of AgAlSe₂(101), with [010] along [010], in 74.2 Å² and 128 atoms; the film is strained by +3.5% and −2.4% in the plane and −0.6% along its normal", "values": {"valence_offset_eV": 0.6, "conduction_offset_eV": -1.52, "work_of_separation_J_per_m2": 0.55, "shortest_distance_across_A": 2.41, "interface_dipole_eV": -0.83, "alignment": "straddling (type I), with the lower conduction edge in CdSnAs₂ and the higher valence edge in CdSnAs₂"}, "standard_errors": {}, "definitions": {"valence_offset_eV": "The film's valence edge less the substrate's.", "conduction_offset_eV": "The film's conduction edge less the substrate's.", "work_of_separation_J_per_m2": "The energy to part the interface into two relaxed slabs, with the film still strained.", "shortest_distance_across_A": "The shortest distance between an atom of the substrate and one of the film.", "interface_dipole_eV": "How far joining raises the film's levels against the substrate's, from where a common vacuum level puts them."}, "search": ["the learned potential PET-MAD, with D3's dispersion, relaxed 64 placings of 2 pairs of endings, and has a work of separation of 0.52 J/m² for this one", "AgAlSe₂ ends, before relaxing and in one cell of its face, in Se, Al at 0.5 Å, Se at 1.1 Å, Al at 1.8 Å", "CdSnAs₂ ends, before relaxing and in one cell of its face, in As₂, Cd₂Sn₂ at 1.5 Å (the cut goes through a plane of As₄, and leaves it partly filled, with As₂)"], "other_endings": ["in the same DFT with AgAlSe₂ ending in Ag, Se at 0.7 Å, Ag at 1.3 Å, Se at 2.2 Å, which ranks 0.07 J/m² behind: valence offset +0.89 eV, conduction offset −1.23 eV, dipole −0.31 eV and work of separation 0.48 J/m², with a bare ionisation energy of 6.17 eV for AgAlSe₂ and As–Se nearest across (its joined cell's furthest atom, of Ag, moved 0.88 Å; less sure, for next to no gap in the joined cell)"], "bonding": "shortest distance across 2.41 Å (As–Al, the film's atom first); contacts within 1.17 times their covalent radii and 0.7 Å of both atoms' shortest: As–Al 1.3 per nm² at 2.41 Å, Cd–Al 1.3 per nm² at 2.60 Å, Sn–Se 1.3 per nm² at 2.74 Å, Cd–Se 1.3 per nm² at 2.95 Å", "structure": {"cell_A": [[5.976, 0.0, 0.0], [0.0, 12.409, 0.0], [0.0, 0.0, 60.48]], "symbols": "Ag Se Ag Se Al Se Al Se Ag Se Ag Se Al Se Al Se Ag Se Ag Se Al Se Al Se Ag Se Ag Se Al Se Al Se Ag Se Ag Se Al Se Al Se Ag Se Ag Se Al Se Al Se Ag Se Ag Se Al Se Al Se Ag Se Ag Se Al Se Al Se As As Cd Cd Sn Sn As As As As Cd Cd Sn Sn As As As As Cd Cd Sn Sn As As As As Cd Cd Sn Sn As As As As Cd Cd Sn Sn As As As As Cd Cd Sn Sn As As As As Cd Cd Sn Sn As As As As Cd Cd Sn Sn As As", "substrate_atoms": 64, "positions_from_the_learned_potential_A": [[5.74, 1.44, 8.48], [3.87, 2.92, 7.88], [5.64, 4.2, 9.26], [1.63, 0.43, 9.74], [3.07, 2.38, 10.03], [1.74, 4.25, 10.81], [2.99, 6.19, 11.45], [4.47, 1.78, 11.91], [0.0, 3.77, 12.75], [4.26, 5.69, 13.41], [2.99, 1.39, 14.06], [1.49, 3.41, 14.91], [2.99, 5.21, 15.37], [4.7, 0.92, 16.03], [0.0, 2.83, 16.68], [4.48, 4.64, 17.14], [2.99, 0.45, 17.99], [1.28, 2.36, 18.64], [2.99, 4.27, 19.3], [4.48, 0.08, 20.15], [0.0, 1.89, 20.61], [4.7, 3.8, 21.26], [0.0, 5.71, 21.92], [1.49, 1.31, 22.38], [3.03, 3.28, 23.21], [1.32, 5.16, 23.89], [0.15, 1.08, 24.69], [4.4, 2.98, 25.43], [0.06, 4.69, 25.88], [1.63, 0.36, 26.81], [3.14, 2.21, 27.37], [1.18, 3.77, 27.89], [2.75, 7.64, 8.48], [0.88, 9.12, 7.88], [2.65, 10.4, 9.26], [4.62, 6.63, 9.74], [0.08, 8.58, 10.03], [4.72, 10.45, 10.81], [0.0, 12.39, 11.45], [1.49, 7.98, 11.91], [2.99, 9.98, 12.75], [1.28, 11.89, 13.41], [0.0, 7.6, 14.06], [4.48, 9.61, 14.91], [0.0, 11.42, 15.37], [1.71, 7.12, 16.03], [2.99, 9.04, 16.68], [1.49, 10.84, 17.14], [0.0, 6.65, 17.99], [4.26, 8.56, 18.64], [5.98, 10.47, 19.3], [1.49, 6.29, 20.15], [2.99, 8.09, 20.61], [1.71, 10.0, 21.26], [2.99, 11.91, 21.92], [4.48, 7.52, 22.38], [5.75, 9.69, 23.07], [4.28, 11.68, 23.88], [3.08, 7.02, 24.62], [1.57, 9.2, 24.97], [2.9, 11.03, 25.72], [4.93, 6.67, 26.47], [5.96, 8.84, 26.69], [4.43, 10.52, 27.39], [5.86, 2.8, 52.6], [4.09, 1.08, 52.47], [5.24, 4.7, 50.87], [1.23, 9.26, 50.63], [5.33, 11.49, 51.01], [1.91, 2.01, 50.98], [0.45, 0.68, 49.27], [3.47, 10.14, 49.6], [3.18, 3.82, 49.54], [0.3, 6.9, 49.68], [1.93, 11.46, 47.92], [4.75, 2.29, 48.02], [1.79, 5.4, 48.02], [4.76, 8.44, 48.07], [3.32, 6.89, 46.52], [0.34, 3.79, 46.49], [0.31, 9.99, 46.49], [3.31, 0.68, 46.46], [4.81, 5.34, 44.97], [1.82, 8.43, 44.97], [4.81, 11.54, 44.97], [1.82, 2.24, 44.97], [0.33, 0.69, 43.47], [3.33, 9.99, 43.45], [3.3, 3.78, 43.45], [0.33, 6.89, 43.42], [1.82, 11.54, 41.93], [4.81, 2.22, 41.92], [1.82, 5.33, 41.92], [4.81, 8.44, 41.93], [3.32, 6.89, 40.43], [0.34, 3.79, 40.41], [0.31, 9.99, 40.4], [3.31, 0.68, 40.38], [4.81, 5.34, 38.88], [1.82, 8.43, 38.88], [4.81, 11.54, 38.88], [1.82, 2.24, 38.88], [0.33, 0.69, 37.39], [3.33, 9.99, 37.37], [3.3, 3.78, 37.36], [0.33, 6.89, 37.33], [1.82, 11.54, 35.84], [4.81, 2.22, 35.84], [1.82, 5.33, 35.84], [4.81, 8.44, 35.84], [3.32, 6.89, 34.35], [0.34, 3.79, 34.32], [0.31, 9.99, 34.32], [3.31, 0.68, 34.29], [4.62, 5.16, 32.94], [1.84, 8.47, 32.77], [4.87, 11.6, 32.8], [1.81, 2.24, 32.75], [0.34, 0.7, 31.12], [3.36, 10.14, 31.3], [3.34, 3.7, 31.21], [0.22, 6.67, 31.56], [1.82, 11.54, 29.51], [4.6, 1.94, 29.5], [1.88, 5.46, 29.92], [4.83, 8.34, 30.09], [2.85, 7.45, 28.48], [1.05, 9.08, 28.83]], "relaxed_positions_A": [[5.74, 1.44, 8.48], [3.87, 2.92, 7.88], [5.64, 4.2, 9.26], [1.63, 0.43, 9.74], [3.07, 2.38, 10.03], [1.74, 4.25, 10.81], [2.99, 6.19, 11.45], [4.47, 1.78, 11.91], [0.0, 3.77, 12.75], [4.26, 5.69, 13.41], [2.99, 1.39, 14.06], [1.49, 3.41, 14.91], [2.99, 5.21, 15.37], [4.7, 0.92, 16.03], [0.0, 2.83, 16.68], [4.48, 4.64, 17.14], [2.99, 0.45, 17.99], [1.28, 2.36, 18.64], [2.99, 4.27, 19.3], [4.48, 0.08, 20.15], [0.0, 1.89, 20.61], [4.7, 3.8, 21.26], [0.0, 5.71, 21.92], [1.49, 1.31, 22.38], [3.02, 3.29, 23.21], [1.31, 5.18, 23.9], [0.15, 1.1, 24.68], [4.4, 2.99, 25.44], [0.06, 4.69, 25.89], [1.62, 0.37, 26.8], [3.14, 2.2, 27.37], [1.18, 3.77, 27.9], [2.75, 7.64, 8.48], [0.88, 9.12, 7.88], [2.65, 10.4, 9.26], [4.62, 6.63, 9.74], [0.08, 8.58, 10.03], [4.72, 10.45, 10.81], [0.0, 12.39, 11.45], [1.49, 7.98, 11.91], [2.99, 9.98, 12.75], [1.28, 11.89, 13.41], [0.0, 7.6, 14.06], [4.48, 9.61, 14.91], [0.0, 11.42, 15.37], [1.71, 7.12, 16.03], [2.99, 9.04, 16.68], [1.49, 10.84, 17.14], [0.0, 6.65, 17.99], [4.26, 8.56, 18.64], [5.98, 10.47, 19.3], [1.49, 6.29, 20.15], [2.99, 8.09, 20.61], [1.71, 10.0, 21.26], [2.99, 11.91, 21.92], [4.48, 7.52, 22.38], [5.74, 9.7, 23.07], [4.27, 11.69, 23.88], [3.09, 7.03, 24.64], [1.56, 9.21, 24.97], [2.9, 11.03, 25.72], [4.93, 6.68, 26.5], [5.97, 8.84, 26.69], [4.45, 10.53, 27.39], [5.88, 2.8, 52.6], [4.12, 1.07, 52.47], [5.26, 4.7, 50.88], [1.25, 9.26, 50.63], [5.35, 11.49, 51.02], [1.93, 2.01, 50.99], [0.47, 0.68, 49.27], [3.49, 10.14, 49.61], [3.2, 3.82, 49.55], [0.32, 6.9, 49.68], [1.95, 11.46, 47.92], [4.77, 2.29, 48.02], [1.81, 5.39, 48.03], [4.78, 8.44, 48.07], [3.34, 6.89, 46.52], [0.37, 3.79, 46.5], [0.34, 9.99, 46.49], [3.34, 0.68, 46.47], [4.83, 5.34, 44.97], [1.84, 8.43, 44.97], [4.84, 11.54, 44.97], [1.84, 2.24, 44.97], [0.35, 0.68, 43.48], [3.35, 9.99, 43.46], [3.32, 3.78, 43.45], [0.35, 6.88, 43.43], [1.84, 11.54, 41.93], [4.83, 2.22, 41.93], [1.85, 5.33, 41.93], [4.83, 8.44, 41.93], [3.34, 6.89, 40.44], [0.37, 3.79, 40.41], [0.34, 9.99, 40.41], [3.34, 0.68, 40.38], [4.83, 5.34, 38.89], [1.84, 8.43, 38.89], [4.84, 11.54, 38.89], [1.84, 2.24, 38.89], [0.35, 0.68, 37.39], [3.35, 9.99, 37.37], [3.32, 3.78, 37.37], [0.35, 6.88, 37.34], [1.84, 11.54, 35.85], [4.83, 2.22, 35.84], [1.85, 5.33, 35.84], [4.83, 8.44, 35.85], [3.34, 6.89, 34.35], [0.37, 3.79, 34.33], [0.34, 9.99, 34.32], [3.34, 0.68, 34.3], [4.62, 5.13, 32.93], [1.85, 8.46, 32.76], [4.89, 11.59, 32.8], [1.83, 2.24, 32.76], [0.36, 0.69, 31.15], [3.36, 10.15, 31.31], [3.36, 3.69, 31.19], [0.22, 6.66, 31.57], [1.84, 11.55, 29.48], [4.63, 1.9, 29.47], [1.88, 5.47, 29.93], [4.83, 8.34, 30.12], [2.84, 7.48, 28.51], [1.04, 9.09, 28.85]], "largest_force_eV_per_A": 0.019}, "notes_on_the_results": {"known_limit": "Our DFT code often warns that a k-mesh, which is shifted off Γ, lacks the crystal's symmetry. For 107 bulk crystals with that warning, the HSE06 gaps were within 0.1 eV of VASP's. Its effect on the slabs is untested. ", "warnings": ["CdSnAs₂'s bare levels, and so the dipole, are those of its partly filled plane, and may be far from a real surface's. So may the line-up, where the crystals hardly bond.", "r²SCAN inverts CdSnAs₂'s bands, at least with spin–orbit coupling, so its shifts are those of its p and s levels at Γ, which were told apart once beforehand. Its edges are less sure for that.", "The joined cell has rearranged, moving an atom of As in CdSnAs₂ by 1.3 Å, and another search could end elsewhere."]}, "run_times": ["structure search with the learned potential PET-MAD and D3 (128 atoms): 385 s on 16 vCPUs (AMD EPYC).", "r²SCAN+rVV10 potentials and edges of a bulk crystal in our DFT code, 2 runs (8 atoms): 6 to 7 s each on 16 vCPUs (AMD EPYC).", "HSE06 band edges of a bulk crystal in our DFT code, 2 runs (8 atoms): 9 to 13 s each on 16 vCPUs (AMD EPYC).", "r²SCAN+rVV10 relaxation of a slab in our DFT code, 5 runs (64 to 128 atoms): 64 to 1,240 s each on 16 vCPUs (AMD EPYC, Intel Xeon).", "r²SCAN+rVV10 single point of a slab in our DFT code, 5 runs (64 to 128 atoms): 40 to 394 s each on 16 vCPUs (AMD EPYC, Intel Xeon)."]}